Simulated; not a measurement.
{"property": "segregation of a dopant, solute or vacancy to a planar fault", "host": "ZnSe", "host_structure": "zinc-blende", "fault": "coherent twin boundary on (1 1 1)", "guest": "interstitial Li, at a charge of +1", "series": ["Interstitials at the coherent twin boundary on (1 1 1) in zinc-blende ZnSe"], "definition": "A segregation energy is that of the cell with the guest at a site, less that with it at the reference, 6.2 Å from the fault's middle. A negative one means that the fault binds the guest. The twin is a rotated one, which keeps the crystal's polarity. The cell has a uniform background of opposite charge, and no free carriers. The record is for this charge alone, which needn't be the stable one. The fault is polar: in r²SCAN an electron's potential energy steps by +0.006 eV across it, as the height rises towards the cation face. So a positive guest lies 0.006 eV higher anywhere below the fault, until free carriers screen the step. Its energies are shifted to count from the crystal on the other side, with the repeated cell's own field taken out. Every method takes r²SCAN's step, so they agree more than they otherwise would.", "method": "r²SCAN, with plane waves and PAW, in a fixed periodic cell of 240 sites, in which the faults lie 16 Å apart and the guest 13.9 Å from its images. The learned potential PET-MAD, which knows no charge, relaxed 29 starts, in the empty spheres and bonds near the fault and far from it. r²SCAN relaxed every atom from 19 starts, among them the potential's lowest forms, shaken and without symmetry. The plane waves faded out smoothly about a cutoff of 450 eV, with Gaussian smearing of 0.01 eV, and energies are taken to zero width. The k-mesh was 2×2×1, shifted off Γ. The DFT code's search for lower electronic states ran on each final structure, and included magnetic ones. HSE06 and PBEsol repeated the main sites as single points on r²SCAN's structures, at 300 and 300 eV. The structures were scaled by 0.994 for PBEsol, which brings the pure host to that functional's own volume. There is no spin–orbit coupling, and no vibration or temperature. Neighbours are listed out to 2.99 Å, or to 1.22 times the nearest one's distance if that is more.", "known_errors": "No segregation energy has been checked against a measurement. Wider or longer cells moved ten guests' energies by 0.003 eV (3%) on average, and at most by 0.019. A search with about three times the starts, and harder shakes, changed one of 32 cases drawn at random by over 0.01 eV: an interstitial H, by 0.08. None of those guests had a lone pair.", "segregation_energy_on_the_lowest_site_found_in_the_fault's_own_layers_eV": {"r2SCAN": -0.001, "HSE06": 0.0, "PBEsol": -0.001}, "agreement": "Every method is within 0.01 of zero.", "lowest_site_near_the_fault": {"height_ang": 3.68, "segregation_energy_eV": {"r2SCAN": -0.003, "HSE06": -0.004, "PBEsol": -0.003}}, "sites": [{"height_ang": -0.01, "segregation_energy_eV": {"r2SCAN": 0.018}, "r2SCAN": {"neighbours_ang": "3 Se at 2.618, 3 Zn at 2.760, 3 Se at 3.051, 3 Zn at 3.164", "bader_charge_e": 0.89, "gap_on_a_mesh_that_misses_the_band_edges_eV": 2.34}}, {"height_ang": 0.11, "segregation_energy_eV": {"r2SCAN": 0.453}, "r2SCAN": {"neighbours_ang": "1 Se at 2.306, 1 Zn at 2.344, 3 Se at 2.528, 3 Zn at 2.771", "bader_charge_e": 0.86, "gap_on_a_mesh_that_misses_the_band_edges_eV": 2.34}}, {"height_ang": -2.87, "segregation_energy_eV": {"r2SCAN": -0.001, "HSE06": 0.0, "PBEsol": -0.001}, "r2SCAN": {"neighbours_ang": "4 Se at 2.471, 3 Zn at 2.922, 3 Zn at 2.929", "bader_charge_e": 0.87, "gap_on_a_mesh_that_misses_the_band_edges_eV": 2.35}}, {"height_ang": 2.87, "segregation_energy_eV": {"r2SCAN": 0.161}, "r2SCAN": {"neighbours_ang": "4 Zn at 2.635, 6 Se at 2.800", "bader_charge_e": 0.89, "gap_on_a_mesh_that_misses_the_band_edges_eV": 2.34}}, {"height_ang": 3.68, "segregation_energy_eV": {"r2SCAN": -0.003, "HSE06": -0.004, "PBEsol": -0.003}, "r2SCAN": {"neighbours_ang": "4 Se at 2.471, 3 Zn at 2.921, 3 Zn at 2.927", "bader_charge_e": 0.87, "gap_on_a_mesh_that_misses_the_band_edges_eV": 2.35}}, {"height_ang": -3.68, "segregation_energy_eV": {"r2SCAN": 0.17}, "r2SCAN": {"neighbours_ang": "4 Zn at 2.636, 3 Se at 2.795, 3 Se at 2.805", "bader_charge_e": 0.89, "gap_on_a_mesh_that_misses_the_band_edges_eV": 2.34}}, {"height_ang": 6.14, "segregation_energy_eV": {"r2SCAN": 0.17}, "r2SCAN": {"neighbours_ang": "4 Zn at 2.634, 6 Se at 2.800", "bader_charge_e": 0.89, "gap_on_a_mesh_that_misses_the_band_edges_eV": 2.34}}, {"height_ang": -6.15, "role": "the reference", "stands_at_eV": 0.006, "r2SCAN": {"neighbours_ang": "4 Se at 2.472, 3 Zn at 2.921, 3 Zn at 2.927", "bader_charge_e": 0.87, "gap_on_a_mesh_that_misses_the_band_edges_eV": 2.35}}, {"height_ang": -6.96, "segregation_energy_eV": {"r2SCAN": 0.177}, "r2SCAN": {"neighbours_ang": "4 Zn at 2.634, 5 Se at 2.800, 1 Se at 2.803", "bader_charge_e": 0.89, "gap_on_a_mesh_that_misses_the_band_edges_eV": 2.34}}], "clean_fault_r2SCAN": {"energy_mJ_per_m2": 9.2, "expansion_along_the_normal_ang": 0.012, "volume_for_each_site_ang3": 22.76}, "perfect_crystal_r2SCAN": {"space_group": "F-43m (216)", "unstrained_cell_to_which_the_indices_refer": {"a_ang": 5.667, "b_ang": 5.667, "c_ang": 5.667, "alpha": 90.0, "beta": 90.0, "gamma": 90.0}, "bulk_modulus_at_fixed_shape_and_sites_GPa": 65, "unstrained_gap_eV": 1.88}, "structures_r2SCAN": {"about": "The atoms are those nearest the guest, in Å from it, with z along the fault's normal.", "cell_ang": [[12.021, -6.94, 0.0], [0.0, 13.88, 0.0], [0.0, 0.0, 32.739]], "at_a_height_of_-2.87_ang": ["Li 0.000 0.000 0.000", "Se 2.018 -1.165 0.824", "Se -2.018 -1.165 0.824", "Se 0.000 0.000 -2.472", "Se 0.000 2.330 0.824", "Zn 2.065 -1.192 -1.689", "Zn -2.065 -1.192 -1.689", "Zn 0.000 2.385 -1.689", "Zn 0.000 -2.384 1.701", "Zn 2.065 1.193 1.701", "Zn -2.065 1.193 1.701"], "at_the_reference": ["Li 0.000 0.000 0.000", "Se -0.001 0.000 -2.471", "Se -2.017 -1.165 0.826", "Se 0.000 2.330 0.826", "Se 2.018 -1.165 0.827", "Zn -0.001 2.384 -1.687", "Zn 2.064 -1.193 -1.687", "Zn -2.066 -1.193 -1.687", "Zn 2.065 1.192 1.697", "Zn 0.000 -2.384 1.697", "Zn -2.065 1.192 1.697"]}, "run_times": ["r²SCAN relaxation of the perfect crystal, in the DFT code (2 atoms): 9 s on 8 vCPUs (AMD EPYC).", "r²SCAN relaxation of a fault, with single points of it and of the perfect crystal, in the DFT code, 2 runs (20 to 44 atoms): 309 to 900 s each on 16 vCPUs (Intel Xeon).", "a search of a guest's sites and forms on the learned potential PET-MAD (240 atoms): 150 s on 16 vCPUs (Intel Xeon).", "r²SCAN runs of the wide cell without a guest, in the DFT code, 2 runs (240 atoms): 129 to 770 s each on 16 vCPUs (Intel Xeon).", "r²SCAN relaxation and single point of a guest at one site, in the DFT code, 15 runs (241 atoms): 1,235 to 5,321 s each on 16 vCPUs (AMD EPYC, Intel Xeon).", "r²SCAN relaxation and single point of a guest at one site, in the DFT code, 3 runs (241 atoms): 502 to 1,123 s each on 32 vCPUs (AMD EPYC, Intel Xeon).", "r²SCAN relaxation and single point of a guest at one site, in the DFT code (241 atoms): 34 s on one H100.", "HSE06 single points on r²SCAN's structures, in the DFT code (241 atoms): 101 s on one H100.", "PBEsol search for the perfect crystal's volume, in the DFT code (2 atoms): 4 s on 8 vCPUs (AMD EPYC).", "PBEsol single points on r²SCAN's structures, in the DFT code, 3 runs (241 atoms): 321 to 455 s each on 16 vCPUs (AMD EPYC, Intel Xeon)."]}